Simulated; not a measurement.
{"subject": "a clean grain boundary", "material": "TiSi2 (C54)", "boundary": "(113) twin boundary", "method": "Plane-wave PAW DFT in our DFT code, at 0 K, without vibrations or spin–orbit coupling. The cell is a periodic bicrystal of 72 atoms, with two equivalent boundaries about 14 Å apart. r²SCAN relaxed its atoms (to 0.01 eV/Å, from a shaken start in place of the program's test for saddles) and its third vector, with the other two held at r²SCAN's bulk lattice. The boundary's energy is the bicrystal's excess over the perfect crystal, on the same k-points in the plane. The work of separation is the energy to part one boundary into two faces in the same repeat, so it has no plastic work and no larger reconstruction. The faces are as the cut leaves them, and may keep part of the boundary. They may also be rough, or rebuild within that repeat as they relax. r²SCAN relaxed the faces on a coarser mesh, and their energy is on the bicrystal's. The values in PBEsol and RPBE are single points on r²SCAN's structures, scaled evenly to each method's own bulk volume. The bicrystal's mesh has 90 k-points, a Gaussian smearing of 0.15 eV is extrapolated to none, and the smooth cutoff's middle is 450 eV in r²SCAN, 450 eV in PBEsol and 450 eV in RPBE. The search for lower electronic states was on for these energies.", "search": "Potentials only proposed the structures. 7,218 trials, many with annealing, varied the grains' slide and the boundary's number of atoms, in repeats of up to 2 coincidence cells, at the crystal's own composition. Most ran on the learned potential NEP89, and the learned potential PET-MAD ranked the best. The first two searches, which were independent, did not end on the same energy. r²SCAN relaxed 8 candidates, and this is the lowest that ended soundly, or the simplest within 0.003 J/m² plus 0.7% of it. The cut is the weaker in r²SCAN of the two weakest that the potential found in 631 trials, in the boundary's own repeat and a larger one. It tried flat and wavy cuts, and others from annealing which side each atom goes to, on a fitted count of broken bonds.", "lab_check": "Our energies of conducting compounds' boundaries have no lab check, as we found no usable measurement.", "our_tests": "These are of samples from all our crystals. Of 62 boundaries searched again, about three times as long and from other seeds, 4 fell by 3 to 5% in energy and no other by over 1%. In 30, grains 1.7 times as thick changed the energy by 1.3% on average (at most 6.5%), and the excess volume by 0.03 Å (10% of its mean). Relaxing 13 again, with no symmetry and the program's own tolerances and test for saddles, left 12 within 0.5%, while one grain of the other transformed. On six, VASP's r²SCAN was within 3% of our DFT code's in the work of separation, and in the energy within 4%, or 0.003 J/m² for a twin of 0.02.", "doubts": ["Its work of separation is an upper bound, as a larger repeat or a further search may find a weaker cut."], "geometry": {"relation": "The upper grain is the lower one turned by 180° about the boundary's normal.", "disorientation_deg": 69, "lower_grain's_directions": {"x": "[1-10]"}, "r²SCAN_lattice_constants_A": [4.779, 8.228, 8.521], "space_group": "Fddd", "in_series": ["twins by 180° about the boundary's normal"]}, "boundary_energy_J_m2": {"r²SCAN": 1.369, "PBEsol": 1.416, "RPBE": 1.25}, "work_of_separation_J_m2": {"r²SCAN": 2.7, "PBEsol": 3.26, "RPBE": 2.32}, "agreement": "The methods agree on the sign of the boundary's energy, and span 12% of r²SCAN's value. The methods agree on the sign of the work of separation, and span 35% of r²SCAN's value.", "r²SCAN_plain_faces": {"about": "r²SCAN relaxed the perfect crystal's slab, 14 Å thick or more and in its smallest repeat, at the flat cut on this plane that the potential found weakest. Where the grains' planes differ, it's the mean of their two slabs. The work to those faces is the work of that cleaving less the boundary's energy.", "work_of_cleaving_the_perfect_crystal_J_m2": 4.2, "work_of_separation_to_those_faces_J_m2": 2.83}, "r²SCAN_form": {"about": "A bond joins unlike atoms within 3.47 Å, so any between like atoms go uncounted. An atom is disturbed if its nearest shells, of twelve or more atoms, lie, as a root mean square, over a tenth of the shortest bond from their places in either grain. A hole's radius is the distance from its middle to the nearest nucleus. Counts are for one boundary.", "excess_volume_A3_per_A2": 0.22, "repeat_in_coincidence_cells": 1, "repeat's_area_A2": 35.8, "the_boundary's_plane_is": "no mirror or glide plane", "disturbed_atoms_per_nm2": 33.5, "net_bonds_missing_per_nm2": 5.6, "bonds_cut_in_separation_per_nm2": 25.2, "shortest_distances_A": {"bicrystal": {"Si–Si": 2.27, "Si–Ti": 2.44, "Ti–Ti": 3.12}, "bulk": {"Si–Si": 2.52, "Si–Ti": 2.55, "Ti–Ti": 3.19}}, "roomiest_hole's_radius_A": {"bicrystal": 2.13, "bulk": 1.74}}, "r²SCAN_sites": {"about": "The 12 most disturbed of the boundary's unlike sites, and then the bulk's.", "columns": ["element", "height_over_the_boundary_A", "in_each_repeat", "bonds", "shortest_bond_A", "mean_bond_A", "voronoi_volume_A3", "bader_charge_e"], "rows": [["Si", 0.8, 1, 5, 2.51, 2.57, 13.5, -0.92], ["Si", 0.62, 1, 4, 2.52, 2.71, 13.6, -0.54], ["Si", -0.5, 1, 4, 2.44, 2.56, 14.4, -0.64], ["Ti", -0.5, 1, 10, 2.56, 2.72, 15.3, 1.27], ["Si", -1.64, 1, 4, 2.45, 2.68, 13.6, -0.55], ["Si", 0.99, 1, 5, 2.66, 2.83, 15.9, -0.51], ["Ti", 1.96, 1, 10, 2.47, 2.67, 14.3, 1.23], ["Ti", -1.2, 1, 9, 2.51, 2.69, 15.1, 1.22], ["Ti", 1.33, 1, 9, 2.52, 2.74, 15.9, 1.25], ["Si", -1.79, 1, 6, 2.58, 2.81, 15.1, -0.65], ["Si", -2.69, 1, 5, 2.57, 2.69, 14.1, -0.6], ["Si", 2.76, 1, 5, 2.53, 2.67, 14.1, -0.71], ["Ti", "bulk", null, 10, 2.55, 2.67, 14.0, 1.25], ["Si", "bulk", null, 5, 2.55, 2.67, 13.9, -0.62]]}, "r²SCAN_other_forms": [{"repeat_in_coincidence_cells": 2, "boundary_energy_J_m2": 1.409, "excess_volume_A3_per_A2": 0.11}, {"repeat_in_coincidence_cells": 2, "boundary_energy_J_m2": 1.438, "excess_volume_A3_per_A2": 0.22}], "r²SCAN_structure": {"about": "The relaxed bicrystal, in Cartesian Å. One boundary lies at z = 14.26, and the other at about 0.", "cell": [[4.758, 0.0, 0.0], [-1.157, 7.522, 0.0], [0.0, 0.0, 28.52]], "atoms": ["Si 0.09 6.03 0.62", "Si 2.33 2.71 0.80", "Si 2.41 7.12 0.99", "Ti -0.02 3.61 1.33", "Ti 1.09 0.76 1.96", "Si 2.35 4.87 2.13", "Si 3.52 1.89 2.76", "Si 0.04 5.92 3.02", "Si 1.17 3.07 3.51", "Ti 2.38 7.05 3.67", "Ti 3.53 4.16 4.31", "Si 1.13 0.72 4.50", "Si 1.17 5.32 5.13", "Si 3.57 1.81 5.27", "Si 3.60 6.43 5.85", "Ti 1.18 2.95 6.05", "Ti 2.35 0.05 6.64", "Si 3.54 4.11 6.85", "Si -0.05 1.20 7.43", "Si 1.22 5.22 7.63", "Si 2.40 2.31 8.18", "Ti 3.58 6.37 8.39", "Ti 0.00 3.45 9.00", "Si 2.33 0.01 9.18", "Si 2.36 4.62 9.81", "Si 0.03 1.09 9.95", "Si 0.05 5.72 10.52", "Ti 2.36 2.27 10.72", "Ti 2.40 6.82 11.33", "Si -0.02 3.46 11.57", "Si 1.20 0.46 12.11", "Si 2.51 4.42 12.47", "Si 3.72 1.54 12.62", "Ti 0.00 5.66 13.06", "Si 2.41 6.61 13.76", "Ti 1.20 2.61 13.76", "Si 3.51 1.49 14.88", "Si 1.27 4.81 15.06", "Si 1.19 0.40 15.25", "Ti 3.62 3.91 15.59", "Ti 2.51 6.76 16.22", "Si 1.25 2.65 16.39", "Si 0.08 5.63 17.02", "Si 3.56 1.60 17.28", "Si 2.43 4.45 17.77", "Ti 1.22 0.47 17.93", "Ti 0.07 3.36 18.57", "Si 2.47 6.80 18.76", "Si 2.43 2.20 19.39", "Si 0.03 5.71 19.53", "Si 0.00 1.09 20.11", "Ti 2.42 4.57 20.31", "Ti 1.25 7.47 20.90", "Si 0.06 3.41 21.11", "Si 3.65 6.32 21.69", "Si 2.38 2.31 21.89", "Si 1.20 5.21 22.44", "Ti 0.02 1.15 22.65", "Ti 3.60 4.07 23.26", "Si 1.27 7.52 23.44", "Si 1.24 2.90 24.07", "Si 3.57 6.43 24.21", "Si 3.55 1.80 24.78", "Ti 1.24 5.25 24.98", "Ti 1.20 0.70 25.59", "Si 3.62 4.06 25.83", "Si 2.40 7.06 26.37", "Si 1.09 3.11 26.73", "Si -0.12 5.99 26.88", "Ti 3.60 1.86 27.32", "Si 1.19 0.91 28.02", "Ti 2.40 4.92 28.02"]}, "run_times": ["search for the boundary's low forms, on the learned potential NEP89 (in LAMMPS) and the learned potential PET-MAD, 5 runs: 1,210 to 1,462 s each on 16 vCPUs (AMD EPYC, Intel Xeon).", "r²SCAN relaxation of the bulk, in our DFT code (6 atoms): 95 s on 16 vCPUs (AMD EPYC).", "r²SCAN relaxation of one form of the boundary, with single points of it and of the perfect crystal, in our DFT code, 2 runs (138 to 150 atoms): 215 to 238 s each on 32 vCPUs (AMD EPYC).", "r²SCAN relaxation of one form of the boundary, with single points of it and of the perfect crystal, in our DFT code, 6 runs (60 to 126 atoms): 132 to 343 s each on 16 vCPUs (AMD EPYC).", "choice of the supercell (144 atoms): 1 s on 16 vCPUs (Intel Xeon).", "r²SCAN relaxation of the boundary's supercell, in our DFT code, 2 runs (144 atoms): 63 to 73 s each on 16 vCPUs (AMD EPYC).", "search for the weakest cut, on the learned potential PET-MAD, 2 runs (72 to 144 atoms): 61 to 164 s each on 16 vCPUs (AMD EPYC, Intel Xeon).", "r²SCAN relaxation and single point of the cleaved cell, in our DFT code, 2 runs (72 atoms): 497 to 506 s each on 16 vCPUs (AMD EPYC).", "r²SCAN single points of the bicrystal and the perfect crystal, in our DFT code (72 atoms): 297 s on 16 vCPUs (AMD EPYC).", "search for the weakest cut, by annealing on broken bonds and then on the learned potential PET-MAD, 2 runs (72 to 144 atoms): 169 to 293 s each on 16 vCPUs (AMD EPYC).", "r²SCAN relaxation and single point of the cleaved cell, in our DFT code, 3 runs (36 to 72 atoms): 17 to 33 s each on one H100.", "PBEsol relaxation of the bulk, in our DFT code (6 atoms): 78 s on 16 vCPUs (AMD EPYC).", "PBEsol single points of the bicrystal and the perfect crystal, in our DFT code (72 atoms): 205 s on 16 vCPUs (AMD EPYC).", "PBEsol single point of the cleaved cell, in our DFT code (72 atoms): 17 s on one H100.", "RPBE relaxation of the bulk, in our DFT code (6 atoms): 65 s on 16 vCPUs (AMD EPYC).", "RPBE single points of the bicrystal and the perfect crystal, in our DFT code (72 atoms): 156 s on 16 vCPUs (AMD EPYC).", "RPBE single point of the cleaved cell, in our DFT code (72 atoms): 20 s on one H100.", "r²SCAN single points of the bicrystal and the perfect crystal, in our DFT code, 2 runs (126 to 138 atoms): 321 to 405 s each on 32 vCPUs (AMD EPYC).", "search for the perfect crystal's weakest flat cut, on the learned potential PET-MAD (36 atoms): 35 s on 8 vCPUs (Intel Xeon)."]}